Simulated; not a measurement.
{"material": "Pm-3m Ca₃SnO(100) on P4₂/mnm NiF₂(100)", "family": "junctions of semiconductors and insulators", "design": {"substrate": "NiF2", "film": "Ca3SnO", "fit": 1}, "method": "One abrupt interface between two stoichiometric slabs in vacuum, at 0 K, with the film strained to the substrate. Indices are on the axes of each space group's standard setting. Each crystal was relaxed beforehand in r²SCAN+rVV10 in VASP. The learned potential PET-MAD ranked its faces and endings, and with D3 chose the arrangement, and but for magnetic metals and some other magnets set the film's thinning and inner displacements and each slab's far face, which DFT holds as they are. r²SCAN+rVV10 in our DFT code (PAW, 480 eV, dipole correction) relaxed up to 6 Å on each side of the interface, and the same atoms of each slab alone, for up to three pairs of endings. The values are those of the pair with the highest work of separation less the cost of its two cuts, which is the potential's less what the bare slabs gain in DFT. Band edges are those of the unstrained bulk crystals in HSE06, plus any spin–orbit shift from r²SCAN in VASP, lined up by the atoms' potentials in each slab's middle, and followed to the interface along any field there.", "check_against_measurements": {"summary": "The valence offsets were compared with published measurements on 103 pairs, whatever face was measured, and the conduction offsets on 40, many of them derived from measured gaps. They were 0.91 and 0.93 eV off (root mean square). Half of the valence offsets were within 0.38 eV, but 19 missed by over 1 eV, and the worst by 3.9 eV. Sorted afterwards, those with a face that is said to be made neutral by a partly filled plane, or with a warning of a field, did no better than predicting no change, and those with a gap of over 6 eV were about 1.2 eV off. The work and the dipole are unchecked. About a fifth of the library was added after this comparison: most of its magnets, ordered alloys and semimetals, every crystal of over 24 atoms, and those with Pr, Nd or a noble gas.", "properties": {"valence offset": {"bar": "missed, with a mean error in a change of 0.92 eV, against a bar of 0.35 and 1.76 for predicting no change", "least_change_taken_as_resolved": "0.95 eV"}, "conduction offset": {"bar": "missed, with a mean error in a change of 0.70 eV, against a bar of 0.35 and 1.42 for predicting no change", "least_change_taken_as_resolved": "0.95 eV"}}}, "warnings": ["HSE06 can miss a magnet's gap by over 1 eV. It makes those of iron(III)'s and chromium(III)'s oxides too wide, and those of manganese(II)'s compounds too narrow.", "Nothing tests how far the two crystals would react in time, or whether this interface could be grown. Other faces, endings or oxygen contents can give very different values."], "caution": "Some of these results are doubtful; see the notes after them.", "substrate": {"formula": "NiF2", "space_group": "P4_2/mnm", "lattice_lengths_A": [4.618, 4.618, 3.058], "face": "(100)", "cells_in_the_ending": 1, "outer_planes_before_relaxing": "F, Ni at 0.9 Å, F at 1.8 Å, F at 2.3 Å", "on_the_relaxed_bare_face": "each element's outermost atom lies at a depth of 0.0 Å for F and 0.9 Å for Ni", "space_group_note": "The group is that without the spins. The cell was relaxed in a magnetic order of lower symmetry.", "hse06_gap_eV": 5.99, "r2scan_rvv10_gap_without_spin_orbit_coupling_eV": 3.04, "spin_orbit_coupling_included": false, "bare_ionisation_energy_eV": 9.45, "bare_electron_affinity_eV": 3.46}, "film": {"formula": "Ca3SnO", "space_group": "Pm-3m", "lattice_lengths_A": [4.809, 4.809, 4.809], "face": "(100)", "cells_in_the_ending": 2, "outer_planes_before_relaxing": "Ca₂O, Ca₂Sn₂ at 2.4 Å", "on_the_relaxed_bare_face": "each element's outermost atom lies at a depth of 0.0 Å for O, 0.0 Å for Ca and 2.2 Å for Sn", "note": "The lattice lengths are the unstrained crystal's, and the bare levels the strained film's.", "hse06_gap_eV": 0.24, "r2scan_rvv10_gap_without_spin_orbit_coupling_eV": 0.12, "spin_orbit_coupling_included": true, "bare_ionisation_energy_eV": 1.43, "bare_electron_affinity_eV": 1.19}, "fit": "2 cells of Ca₃SnO(100) on 3 of NiF₂(100), with [001] along [010], in 42.4 Å² and 122 atoms; the film is strained by −4.0% and −4.6% in the plane and +3.1% along its normal", "values": {"valence_offset_eV": 4.8, "conduction_offset_eV": -0.95, "work_of_separation_J_per_m2": 1.28, "shortest_distance_across_A": 2.14, "interface_dipole_eV": -3.22, "alignment": "straddling (type I), with the lower conduction edge in Ca₃SnO and the higher valence edge in Ca₃SnO"}, "standard_errors": {"valence_offset_eV": 0.2, "conduction_offset_eV": 0.2, "interface_dipole_eV": 0.2}, "definitions": {"valence_offset_eV": "The film's valence edge less the substrate's.", "conduction_offset_eV": "The film's conduction edge less the substrate's.", "work_of_separation_J_per_m2": "The energy to part the interface into two relaxed slabs, with the film still strained.", "shortest_distance_across_A": "The shortest distance between an atom of the substrate and one of the film.", "interface_dipole_eV": "How far joining raises the film's levels against the substrate's, from where a common vacuum level puts them.", "standard_errors": "Rough allowances for tied endings, a field in a slab, charge in r²SCAN's bands or a semimetal's gap on the k-mesh. They aren't statistical, and leave out the method's own error."}, "search": ["the learned potential PET-MAD, with D3's dispersion, relaxed 32 placings, and has a work of separation of 0.90 J/m² for this one", "NiF₂ ends, before relaxing and in one cell of its face, in F, Ni at 0.9 Å, F at 1.8 Å, F at 2.3 Å", "Ca₃SnO(100) is made neutral by a partly filled outer plane, and ends, before relaxing and in 2 cells of its face, in Ca₂O, Ca₂Sn₂ at 2.4 Å", "the potential has no spin, and was given Mg in place of Ni"], "other_endings": [], "bonding": "shortest distance across 2.14 Å (O–Ni, the film's atom first); contacts within 1.17 times their covalent radii and 0.7 Å of both atoms' shortest: O–Ni 2.4 per nm² at 2.14 Å, Ca–F 9.4 per nm² at 2.18–2.51 Å, Ca–Ni 2.4 per nm² at 2.70 Å", "magnetism": ["bulk NiF₂ is antiferromagnetic, with 1.7 µB on Ni, which came lowest from 7 collinear starts in VASP's r²SCAN before it was relaxed, by 14 meV for each magnetic atom; longer and non-collinear orders weren't tried, and the real crystal's may differ", "in our DFT code's spheres, which differ from VASP's, its magnetic atoms nearest the interface have 1.3 to 1.7 µB on Ni, against 1.7 µB on Ni at the bare face; inside the slab they have 1.7 µB on Ni", "NiF₂'s cells are counted as magnetic ones, and its slab's moments needn't cancel", "with spins started as in the bulk, the joined cell has −0.6 µB, and its parts 0.0"], "moments_of_the_structures_atoms_bohr_magnetons": [-0.09, -1.67, -0.02, 0.02, 1.69, 0.04, -0.04, -1.7, -0.04, 0.04, 1.7, 0.04, -0.04, -1.7, -0.03, 0.03, 1.7, 0.03, -0.04, -1.71, -0.04, 0.03, 1.67, 0.06, -0.09, -1.67, -0.02, 0.02, 1.69, 0.04, -0.04, -1.7, -0.04, 0.04, 1.7, 0.04, -0.04, -1.7, -0.03, 0.04, 1.7, 0.04, -0.03, -1.69, -0.04, 0.02, 1.5, 0.04, -0.09, -1.67, -0.02, 0.02, 1.69, 0.04, -0.04, -1.7, -0.04, 0.04, 1.7, 0.04, -0.04, -1.7, -0.04, 0.03, 1.7, 0.03, -0.03, -1.7, -0.06, 0.02, 1.27, 0.06, -0.0, -0.0, -0.0, 0.0, 0.0, 0.0, 0.01, -0.0, -0.0, 0.0, 0.0, -0.0, 0.0, -0.0, 0.0, -0.0, 0.0, -0.0, -0.0, 0.0, -0.0, -0.0, 0.0, -0.0, 0.0, -0.0, 0.0, 0.0, 0.0, 0.0, -0.0, 0.0, 0.0, 0.0, 0.0, 0.0, -0.0, 0.0, 0.0, 0.0, 0.0, 0.01, 0.0, 0.01, 0.1, 0.01, 0.05, -0.01, 0.0, 0.06], "structure": {"cell_A": [[0.0, 4.618, 0.0], [-9.173, 0.0, 0.0], [0.0, 0.0, 57.6]], "symbols": "F Ni F F Ni F F Ni F F Ni F F Ni F F Ni F F Ni F F Ni F F Ni F F Ni F F Ni F F Ni F F Ni F F Ni F F Ni F F Ni F F Ni F F Ni F F Ni F F Ni F F Ni F F Ni F F Ni F F Ni F Ca Ca O Ca Sn Ca Sn Ca Ca O Ca Ca O Ca Sn Ca Sn Ca Ca O Ca Ca O Ca Sn Ca Sn Ca Ca O Ca Ca O Ca Sn Ca Sn Ca Ca O Ca Ca O Ca Sn Ca Sn Ca Ca O", "substrate_atoms": 72, "positions_from_the_learned_potential_A": [[-6.12, 1.66, 6.64], [-4.59, 2.25, 7.61], [-6.12, 3.32, 8.47], [-4.59, 0.94, 9.06], [-6.12, 0.0, 9.94], [-4.59, 3.7, 10.82], [-6.12, 1.39, 11.33], [-4.59, 2.31, 12.22], [-6.12, 3.22, 13.13], [-4.59, 0.91, 13.62], [-6.12, 4.62, 14.53], [-4.59, 3.71, 15.44], [-6.12, 1.4, 15.93], [-4.59, 2.31, 16.84], [-6.12, 3.22, 17.75], [-4.59, 0.91, 18.24], [-6.12, 0.0, 19.15], [-4.59, 3.73, 20.12], [-6.09, 1.37, 20.65], [-4.6, 2.35, 21.52], [-6.12, 3.3, 22.47], [-4.54, 1.05, 23.11], [-6.12, 0.09, 24.01], [-4.42, 3.64, 24.64], [-3.06, 1.66, 6.64], [-1.53, 2.25, 7.61], [-3.06, 3.32, 8.47], [-1.53, 0.94, 9.06], [-3.06, 0.0, 9.94], [-1.53, 3.7, 10.82], [-3.06, 1.39, 11.33], [-1.53, 2.31, 12.22], [-3.06, 3.22, 13.13], [-1.53, 0.91, 13.62], [-3.06, 4.62, 14.53], [-1.53, 3.71, 15.44], [-3.06, 1.4, 15.93], [-1.53, 2.31, 16.84], [-3.06, 3.22, 17.75], [-1.53, 0.91, 18.24], [-3.06, 0.0, 19.15], [-1.53, 3.73, 20.06], [-3.12, 1.38, 20.58], [-1.55, 2.26, 21.3], [-2.97, 3.21, 22.38], [-1.57, 0.93, 22.74], [-3.01, 4.58, 23.73], [-1.33, 4.43, 24.88], [-0.0, 1.66, 6.64], [-7.65, 2.25, 7.61], [-0.0, 3.32, 8.47], [-7.65, 0.94, 9.06], [-0.0, 0.0, 9.94], [-7.65, 3.7, 10.82], [-9.17, 1.39, 11.33], [-7.64, 2.31, 12.22], [0.0, 3.22, 13.13], [-7.64, 0.91, 13.62], [0.0, 4.62, 14.53], [-7.64, 3.71, 15.44], [0.0, 1.4, 15.93], [-7.64, 2.31, 16.84], [0.0, 3.22, 17.75], [-7.64, 0.91, 18.24], [0.0, 0.0, 19.15], [-7.63, 3.72, 20.1], [-9.13, 1.33, 20.59], [-7.59, 2.33, 21.45], [-0.06, 3.14, 22.25], [-7.64, 1.05, 23.0], [-0.02, 4.58, 23.41], [-7.89, 3.68, 24.55], [-3.8, 0.49, 50.96], [-1.09, 2.79, 50.95], [-1.69, 0.48, 50.96], [-1.51, 0.48, 48.6], [-3.98, 2.8, 48.75], [-6.46, 0.48, 48.63], [-8.54, 2.79, 48.38], [-3.98, 0.49, 46.2], [-1.7, 2.79, 46.1], [-1.7, 0.48, 46.06], [-8.56, 0.49, 46.03], [-6.26, 2.79, 46.12], [-6.25, 0.48, 46.12], [-1.68, 0.49, 43.64], [-3.97, 2.79, 43.64], [-6.27, 0.49, 43.64], [-8.56, 2.79, 43.64], [-3.97, 0.49, 41.16], [-1.68, 2.79, 41.16], [-1.68, 0.49, 41.16], [-8.56, 0.49, 41.16], [-6.27, 2.79, 41.16], [-6.27, 0.49, 41.16], [-1.68, 0.49, 38.68], [-3.97, 2.79, 38.68], [-6.27, 0.49, 38.68], [-8.56, 2.79, 38.68], [-3.97, 0.49, 36.2], [-1.68, 2.79, 36.2], [-1.68, 0.49, 36.2], [-8.56, 0.49, 36.2], [-6.27, 2.79, 36.2], [-6.27, 0.49, 36.2], [-1.68, 0.49, 33.72], [-3.97, 2.79, 33.72], [-6.27, 0.49, 33.72], [-8.56, 2.79, 33.72], [-3.98, 0.49, 31.32], [-1.67, 2.79, 31.22], [-1.67, 0.48, 31.22], [-8.56, 0.48, 31.15], [-6.28, 2.79, 31.27], [-6.29, 0.48, 31.28], [-1.87, 0.48, 28.71], [-3.98, 2.79, 28.96], [-6.12, 0.49, 28.77], [-8.53, 2.78, 28.66], [-8.43, 0.38, 26.39], [-5.64, 2.77, 26.33], [-6.27, 0.63, 25.97]], "relaxed_positions_A": [[-6.12, 1.66, 6.64], [-4.59, 2.25, 7.61], [-6.12, 3.32, 8.47], [-4.59, 0.94, 9.06], [-6.12, 0.0, 9.94], [-4.59, 3.7, 10.82], [-6.12, 1.39, 11.33], [-4.59, 2.31, 12.22], [-6.12, 3.22, 13.13], [-4.59, 0.91, 13.62], [-6.12, 4.62, 14.53], [-4.59, 3.71, 15.44], [-6.12, 1.4, 15.93], [-4.59, 2.31, 16.84], [-6.12, 3.22, 17.75], [-4.59, 0.91, 18.24], [-6.12, 0.0, 19.15], [-4.58, 3.68, 20.06], [-6.07, 1.38, 20.62], [-4.58, 2.35, 21.55], [-6.09, 3.36, 22.4], [-4.59, 1.08, 23.14], [-6.09, 0.05, 24.0], [-4.45, 3.65, 24.66], [-3.06, 1.66, 6.64], [-1.53, 2.25, 7.61], [-3.06, 3.32, 8.47], [-1.53, 0.94, 9.06], [-3.06, 0.0, 9.94], [-1.53, 3.7, 10.82], [-3.06, 1.39, 11.33], [-1.53, 2.31, 12.22], [-3.06, 3.22, 13.13], [-1.53, 0.91, 13.62], [-3.06, 4.62, 14.53], [-1.53, 3.71, 15.44], [-3.06, 1.4, 15.93], [-1.53, 2.31, 16.84], [-3.06, 3.22, 17.75], [-1.53, 0.91, 18.24], [-3.06, 0.0, 19.15], [-1.53, 3.68, 20.02], [-3.09, 1.37, 20.61], [-1.53, 2.31, 21.42], [-3.01, 3.29, 22.36], [-1.54, 1.04, 22.93], [-2.98, 4.67, 23.85], [-1.36, 4.36, 25.1], [-0.0, 1.66, 6.64], [-7.65, 2.25, 7.61], [-0.0, 3.32, 8.47], [-7.65, 0.94, 9.06], [-0.0, 0.0, 9.94], [-7.65, 3.7, 10.82], [-9.17, 1.39, 11.33], [-7.64, 2.31, 12.22], [0.0, 3.22, 13.13], [-7.64, 0.91, 13.62], [0.0, 4.62, 14.53], [-7.64, 3.71, 15.44], [0.0, 1.4, 15.93], [-7.64, 2.31, 16.84], [0.0, 3.22, 17.75], [-7.64, 0.91, 18.24], [0.0, 0.0, 19.15], [-7.63, 3.68, 20.04], [-9.13, 1.34, 20.6], [-7.59, 2.33, 21.49], [0.0, 3.2, 22.28], [-7.53, 1.03, 23.02], [0.02, 4.67, 23.63], [-7.71, 3.51, 24.63], [-3.84, 0.46, 50.84], [-1.13, 2.77, 50.83], [-1.73, 0.46, 50.83], [-1.54, 0.46, 48.48], [-4.02, 2.77, 48.62], [-6.49, 0.46, 48.51], [-8.58, 2.77, 48.25], [-4.01, 0.46, 46.08], [-1.73, 2.77, 45.97], [-1.74, 0.46, 45.94], [-8.6, 0.46, 45.9], [-6.29, 2.77, 45.99], [-6.29, 0.46, 46.0], [-1.72, 0.46, 43.51], [-4.01, 2.77, 43.51], [-6.31, 0.46, 43.51], [-8.6, 2.77, 43.51], [-4.01, 0.46, 41.03], [-1.72, 2.77, 41.03], [-1.72, 0.46, 41.03], [-8.6, 0.46, 41.03], [-6.31, 2.77, 41.03], [-6.31, 0.46, 41.03], [-1.72, 0.46, 38.56], [-4.01, 2.77, 38.56], [-6.31, 0.46, 38.56], [-8.6, 2.77, 38.56], [-4.01, 0.46, 36.08], [-1.72, 2.77, 36.08], [-1.72, 0.46, 36.08], [-8.6, 0.46, 36.08], [-6.31, 2.77, 36.08], [-6.31, 0.46, 36.08], [-1.72, 0.46, 33.6], [-4.01, 2.77, 33.6], [-6.31, 0.46, 33.6], [-8.6, 2.77, 33.6], [-4.02, 0.46, 31.21], [-1.71, 2.77, 31.15], [-1.71, 0.46, 31.13], [-8.59, 0.46, 31.05], [-6.32, 2.77, 31.15], [-6.31, 0.46, 31.17], [-1.9, 0.45, 28.61], [-4.02, 2.77, 28.87], [-6.15, 0.47, 28.49], [-8.61, 2.74, 28.61], [-8.56, 0.34, 26.24], [-5.81, 2.75, 26.1], [-6.33, 0.57, 26.06]], "largest_force_eV_per_A": 0.062}, "notes_on_the_results": {"warnings": ["In the slab of Ca₃SnO, the elements' potentials have shifted from the bulk's by amounts that differ by 0.30 eV, and their mean places its edges.", "Ca₃SnO's bare levels, and so the dipole, are those of its partly filled plane, and may be far from a real surface's. So may the line-up, where the crystals hardly bond.", "r²SCAN all but closes Ca₃SnO's gap, so its edges are less sure.", "In r²SCAN's narrower gaps the two crystals' bands overlap, so charge that passes between them may make the offsets too small."]}, "run_times": ["structure search with the learned potential PET-MAD and D3 (122 atoms): 247 s on 16 vCPUs (AMD EPYC).", "r²SCAN+rVV10 potentials and edges of a bulk crystal in our DFT code, 2 runs (5 to 6 atoms): 4 to 6 s each on 16 vCPUs (AMD EPYC).", "HSE06 band edges of a bulk crystal in our DFT code, 2 runs (5 to 6 atoms): 8 to 16 s each on 16 vCPUs (AMD EPYC, Intel Xeon).", "r²SCAN+rVV10 relaxation of a slab in our DFT code, 2 runs (50 to 122 atoms): 105 to 11,555 s each on 16 vCPUs (AMD EPYC, Intel Xeon).", "r²SCAN+rVV10 relaxation of a slab in our DFT code (122 atoms): 3,388 s on 16 vCPUs (AMD EPYC).", "r²SCAN+rVV10 single point of a slab in our DFT code, 2 runs (50 to 122 atoms): 260 to 4,848 s each on 16 vCPUs (AMD EPYC, Intel Xeon).", "r²SCAN+rVV10 relaxation of a slab in our DFT code (72 atoms): 217 s on 16 vCPUs (Intel Xeon).", "r²SCAN+rVV10 single point of a slab in our DFT code (72 atoms): 82 s on 16 vCPUs (Intel Xeon)."]}